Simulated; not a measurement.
{"formula": "Rb6AsP", "space_group": "P-6m2", "property": "effective masses", "method": {"name": "r²SCAN+rVV10 without spin–orbit coupling or phonons, as the bare bands' conductivity masses, averaged over each edge's carriers at 300 K", "program": "The DFT code and BoltzTraP2 26.3.1"}, "notes": ["A carrier's mass is the harmonic mean over directions.", "The distance to the next band is the least at one k-point, among the states within 0.1 eV of the edge."], "caution": "Some of these results are doubtful; see the notes after them.", "values": {"electron_mass_mₑ": 0.16, "electron_masses_by_direction_mₑ": {"in the ab plane": 0.19, "along c": 0.12}, "electron_density_of_states_mass_mₑ": 0.15, "effective_density_of_conduction_states_at_300_K_per_cm3": 1.5e+18, "conduction_bottom_at": "Γ", "distance_to_the_next_conduction_band_eV": 2.17, "hole_mass_mₑ": 2.6, "hole_masses_by_direction_mₑ": {"in the ab plane": 2.2, "along c": 3.6}, "hole_density_of_states_mass_mₑ": 5.1, "effective_density_of_valence_states_at_300_K_per_cm3": 2.9e+20, "valence_top_at": "M", "distance_to_the_next_valence_band_eV": 0.01}, "structure": {"cell": {"a": 5.966, "c": 10.526}, "sites": [["Rb", "1a", 0, 0, 0], ["Rb", "1b", 0, 0, 0.5], ["Rb", "2h", "1/3", "2/3", 0.3337], ["Rb", "2i", "2/3", "1/3", 0.1706], ["As", "1c", "1/3", "2/3", 0], ["P", "1f", "2/3", "1/3", 0.5]], "relaxed_in": "r²SCAN+rVV10", "starting_structure": "a guess, made by putting other elements into another crystal's structure, and relaxing or resizing it with learned potentials"}, "ground_state": {"method": "r²SCAN+rVV10", "program": "dft", "energy_above_hull_meV_per_atom": 2, "magnetic_order": "none"}, "notes_on_the_results": {"notes": ["The gap of these bands, 0.17 eV, is well under HSE06's with spin–orbit coupling, 0.44, so a light band's mass is probably too light.", "The remaining notes are on the crystal's structure and ground state.", "In r²SCAN+rVV10, a gap as narrow as this crystal's is often half the real one, or less."], "on_the_method": {"known_error": "These bands' gap is far from HSE06's, which our tests don't cover, and a light band's mass can then be off by a factor of two or more."}}, "run_times": {"this_property": ["r²SCAN+rVV10 single point with band energies, 3 runs (8 atoms, 81 k-points): from 12 s (bands at 1 k-point) to 29 s (bands at 30 k-points) on 4 vCPUs (Intel Xeon), summing to 57 s.", "r²SCAN+rVV10 single point with band energies, 4 runs (8 atoms, 81 k-points): from 11 s (bands at 89 k-points) to 28 s (bands at 320 k-points) on 16 vCPUs (Intel Xeon), summing to 76 s.", "BoltzTraP2, band interpolation and Boltzmann transport (8 atoms, 6 bands, 238 irreducible k-points): 12 s on 4 vCPUs (AMD EPYC).", "Together these used 25 vCPU-minutes."]}}